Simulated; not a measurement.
{"formula": "Li4FeSbPo2O12", "space_group": "P1", "property": "orbital make-up of the electronic states", "method": {"name": "r²SCAN, with Löwdin's projections of the states", "program": "our DFT code", "known_error": "In our tests on 61 crystals, our DFT code and VASP agreed within 0.05 eV on a centre and 1 point on a share nine times in ten, but another choice of orbitals often changes a share by 10 to 60% of itself, and typically moves a centre by 0.1 eV, or by 0.3 for an early metal's d and 0.7 for a metal's p."}, "notes": ["Our DFT code projects the states on free atoms' orbitals, made orthogonal by Löwdin's method, and our own script averages over energy, so counts and shares are approximate.", "A shell's centre is the mean energy of the middle 80% of its filled states, over all its element's atoms, and its marks are the means around their 10% and 90% points. Its count includes its share of the bonds, so a formally empty shell has one too.", "What a shell has below the lowest energy that is counted, as in the 2s bands of N, O and F, is left out, so its count can be short.", "Energies are from the valence-band top, and states are counted down to −12 eV, or −17 for Sb 5s. A shell may have gaps between its marks, so its centre is a mean and needn't be a level. Weight in a distant band can pull a mark far out, and the centre too.", "The shares of the highest filled and the lowest empty state are means over any states that are degenerate with them. Those within 0.3 eV can differ, since a flatter band nearby can outweigh that state.", "The rest of the states lies in shells that aren't named, such as most elements' outer s, or in no orbital, as between the atoms. Most metals' empty p shells aren't projected on, so their neighbours' counts and shares take in part of that weight.", "These states are calculated without spin–orbit coupling, which would split Po 6p and Sb 5p.", "The remaining notes are on the crystal's structure and ground state.", "Nearly all the compounds of Po from which the hull is built are copies of like elements' compounds, so a missing competing phase is likelier than usual.", "r²SCAN can choose the wrong magnetic order, or give one to a crystal that really has none."], "caution": "The crystal's structure or ground state is in some doubt; see the notes after the results.", "structure": {"cell": {"a": 5.18, "b": 5.494, "c": 7.573, "alpha": 94.58, "beta": 89.84, "gamma": 90.09}, "sites": [["Li", "1a", 0, 0, 0], ["Li", "1a", 0.0041, 0.9866, 0.5357], ["Li", "1a", 0.5033, 0.5281, 0.9987], ["Li", "1a", 0.5077, 0.5204, 0.5306], ["Fe", "1a", 0.5027, 0.9451, 0.8012], ["Sb", "1a", 0.0039, 0.4325, 0.3001], ["Po", "1a", 0.0044, 0.4362, 0.8006], ["Po", "1a", 0.5023, 0.9371, 0.3013], ["O", "1a", 0.1492, 0.403, 0.5413], ["O", "1a", 0.1612, 0.103, 0.2372], ["O", "1a", 0.2068, 0.7436, 0.8741], ["O", "1a", 0.3154, 0.2359, 0.8761], ["O", "1a", 0.3279, 0.5944, 0.2367], ["O", "1a", 0.3718, 0.9025, 0.5512], ["O", "1a", 0.6379, 0.9082, 0.0541], ["O", "1a", 0.7004, 0.2487, 0.3917], ["O", "1a", 0.6736, 0.6141, 0.7542], ["O", "1a", 0.8183, 0.7321, 0.3892], ["O", "1a", 0.8261, 0.1003, 0.7535], ["O", "1a", 0.8578, 0.4125, 0.0623]], "relaxed_in": "r²SCAN", "starting_structure": "a guess, made by putting other elements into another crystal's structure, with its cell estimated from like compounds, by learned potentials and a fit to DFT's volumes"}, "values": {"filled_shells": {"Fe 3d": {"electrons_per_atom": 5.7, "centre_eV": -4.11, "lower_mark_eV": -5.9, "upper_mark_eV": -1.0}, "Sb 5s": {"electrons_per_atom": 0.7, "centre_eV": -8.55, "lower_mark_eV": -10.8, "upper_mark_eV": -5.6}, "Sb 5p": {"electrons_per_atom": 1.1, "centre_eV": -5.31, "lower_mark_eV": -7.5, "upper_mark_eV": -3.3}, "Po 6p": {"electrons_per_atom": 1.4, "centre_eV": -5.46, "lower_mark_eV": -7.0, "upper_mark_eV": -3.0}, "O 2p": {"electrons_per_atom": 5.0, "centre_eV": -2.74, "lower_mark_eV": -5.9, "upper_mark_eV": -1.1}}, "shares_within_0.3_eV_of_the_valence_band_top_percent": {"O 2p": 67, "Fe 3d": 24, "Po 6p": 1, "the rest": 7}, "shares_within_0.3_eV_of_the_conduction_band_bottom_percent": {"O 2p": 66, "Fe 3d": 4, "Sb 5s": 3, "the rest": 28}, "shares_of_the_highest_filled_state_percent": {"O 2p": 62, "Fe 3d": 30, "Po 6p": 3, "the rest": 5}, "shares_of_the_lowest_empty_state_percent": {"O 2p": 64, "Sb 5s": 3, "Fe 3d": 2, "the rest": 31}}, "ground_state": {"method": "r²SCAN", "program": "our DFT code", "energy_above_hull_meV_per_atom": 97, "magnetic_order": "antiferromagnetic"}, "notes_on_the_results": {"notes": ["The remaining notes are on the crystal's structure and ground state.", "The ground state's band edges weren't searched for again with spin–orbit coupling, so its gap with that may be too wide.", "Without a U, the gap in r²SCAN of a compound with moments on an open d shell can be several times too narrow."]}, "run_times": {"this_property": ["Our DFT code, r²SCAN single point with density of states (40 atoms, 100 k-points, 8×8×8 k-mesh for the density of states, spin-polarised): 12 min on 16 vCPUs (Intel Xeon)."]}}